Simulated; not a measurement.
{"formula": "MgNi5P3", "space_group": "Cmcm", "property": "orbital make-up of the electronic states", "method": {"name": "r²SCAN, with Löwdin's projections of the states", "program": "our DFT code", "known_error": "In our tests on 61 crystals, our DFT code and VASP agreed within 0.05 eV on a centre and 1 point on a share nine times in ten, but another choice of orbitals often changes a share by 10 to 60% of itself, and typically moves a centre by 0.1 eV, or by 0.3 for an early metal's d and 0.7 for a metal's p."}, "notes": ["Our DFT code projects the states on free atoms' orbitals, made orthogonal by Löwdin's method, and our own script averages over energy, so counts and shares are approximate.", "A shell's centre is the mean energy of the middle 80% of its filled states, over all its element's atoms, and its marks are the means around their 10% and 90% points. Its count includes its share of the bonds, so a formally empty shell has one too.", "Energies are from the Fermi level, and states are counted down to −12 eV, or −17 for P 3p. A shell may have gaps between its marks, so its centre is a mean and needn't be a level. Weight in a distant band can pull a mark far out, and the centre too.", "Densities of states are of both spins, and are converged to about 5%, except beside narrow peaks and in dips. Those at the Fermi level are averaged over about 0.1 eV, so beside a steep edge they take in its tail.", "The rest of the states lies in shells that aren't named, such as most elements' outer s, or in no orbital, as between the atoms. Most metals' empty p shells aren't projected on, so their neighbours' counts and shares take in part of that weight."], "values": {"filled_shells": {"Ni 3d": {"electrons_per_atom": 8.9, "centre_eV": -2.6, "lower_mark_eV": -4.9, "upper_mark_eV": -1.1}, "P 3p": {"electrons_per_atom": 4.0, "centre_eV": -5.28, "lower_mark_eV": -7.5, "upper_mark_eV": -1.6}}, "states_at_the_fermi_level_per_eV_per_atom": 0.41, "mean_states_per_eV_per_atom_in_ranges_from_the_fermi_level": {"−1.5 to 0 eV": 0.69, "−0.3 to 0 eV": 0.42, "0 to 0.3 eV": 0.45, "0 to 1.5 eV": 0.39}, "shares_at_the_fermi_level_percent": {"Ni 3d": 62, "P 3p": 25, "the rest": 13}, "states_at_the_fermi_level_per_eV_per_atom_of_its_element": {"Ni 3d": 0.46, "P 3p": 0.31}}, "structure": {"cell": {"a": 3.427, "b": 11.628, "c": 11.453}, "sites": [["Mg", "4c", 0, 0.1294, 0.25], ["Ni", "4a", 0, 0, 0], ["Ni", "8f", 0, 0.2007, 0.5745], ["Ni", "8f", 0, 0.4562, 0.1461], ["P", "4c", 0, 0.8783, 0.25], ["P", "8f", 0, 0.3801, 0.5422]], "relaxed_in": "r²SCAN", "starting_structure": "a guess, made by putting other elements into another crystal's structure, and relaxing or resizing it with learned potentials"}, "ground_state": {"method": "r²SCAN", "program": "our DFT code", "energy_above_hull_meV_per_atom": 61, "magnetic_order": "none"}, "notes_on_the_results": {"notes": ["Within 1.5 eV of the Fermi level the density of states, per eV and atom and averaged over about 0.1 eV, is highest (1.51) at the lower end of that range. Within 1.5 eV of the Fermi level it is lowest (0.26) at +1.10 eV."]}, "run_times": {"this_property": ["Our DFT code, r²SCAN single point with density of states (18 atoms, 363 k-points, 2,400-point k-mesh for the density of states): 2.1 min on 16 vCPUs (Intel Xeon)."]}}